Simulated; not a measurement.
{"formula": "Pb4Sn2Ta2O13", "space_group": "Imm2", "property": "effective masses", "method": {"name": "r²SCAN without spin–orbit coupling or phonons, as the bare bands' conductivity masses, averaged over each edge's carriers at 300 K", "program": "The DFT code and BoltzTraP2 26.3.1", "known_error": "In our tests against HSE06 with spin–orbit coupling, r²SCAN's mean masses were 8% off for the electrons of 12 semiconductors and 13% off for the holes of nine, which were mostly too light."}, "notes": ["A carrier's mass is the harmonic mean over directions.", "The distance to the next band is the least at one k-point, among the states within 0.1 eV of the edge.", "Spin–orbit coupling on its heavy atoms can change the masses markedly.", "Coordinates of k are in the reciprocal axes of the conventional cell.", "The remaining notes are on the crystal's structure and ground state.", "The gap in r²SCAN is typically 20 to 30% too narrow, by our tests.", "With spin–orbit coupling a gap in r²SCAN is usually too narrow, so it needn't be nearer the real one than the gap without."], "values": {"electron_mass_mₑ": 0.36, "electron_masses_by_direction_mₑ": {"along a": 0.33, "along b": 0.37, "along c": 0.38}, "electron_density_of_states_mass_mₑ": 0.35, "effective_density_of_conduction_states_at_300_K_per_cm3": 5.3e+18, "conduction_bottom_at": "Γ", "distance_to_the_next_conduction_band_eV": 2.02, "hole_mass_mₑ": 1.9, "hole_masses_by_direction_mₑ": {"along a": 0.75, "along b": 5.8, "along c": 16}, "hole_density_of_states_mass_mₑ": 4.5, "effective_density_of_valence_states_at_300_K_per_cm3": 2.4e+20, "valence_top_at": "zone-boundary point k = (0.5, 0, 0.5)", "distance_to_the_next_valence_band_eV": 0.04}, "structure": {"cell": {"a": 7.469, "b": 7.531, "c": 10.68}, "sites": [["Pb", "4c", 0.2569, 0, 0], ["Pb", "4d", 0, 0.2522, 0.243], ["Sn", "4c", 0.2507, 0, 0.4904], ["Ta", "4d", 0, 0.2502, 0.7412], ["O", "2a", 0, 0, 0.1169], ["O", "2a", 0, 0, 0.4113], ["O", "2a", 0, 0, 0.7938], ["O", "2b", 0, 0.5, 0.0666], ["O", "2b", 0, 0.5, 0.6716], ["O", "8e", 0.1882, 0.3053, 0.8606], ["O", "8e", 0.1945, 0.2059, 0.6136]], "relaxed_in": "r²SCAN", "starting_structure": "a guess, made by putting other elements into another crystal's structure, and relaxing or resizing it with learned potentials"}, "ground_state": {"method": "r²SCAN", "program": "dft", "energy_above_hull_meV_per_atom": 0, "magnetic_order": "none"}, "run_times": {"this_property": ["r²SCAN single point with band energies, 6 runs (21 atoms, 3×3×3 k-mesh): from 7 s (bands at 47 k-points) to 81 s (bands at 320 k-points) on 16 vCPUs, summing to 3.2 min.", "BoltzTraP2, band interpolation and Boltzmann transport (21 atoms, 4 bands, 516 irreducible k-points): 18 s on 4 vCPUs (AMD EPYC).", "Together these used 53 vCPU-minutes."]}}